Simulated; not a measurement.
{"formula": "Ca5Rh2Sn", "space_group": "I4/mcm", "property": "Bader charges", "method": {"name": "r²SCAN, with Bader's analysis of the density", "program": "our DFT code", "known_error": "In our tests on over 100 crystals, our DFT code's and VASP's mean charges of an element differed by 0.01 e in the median, and by about 0.3 e at most, in perchlorates, where our DFT code's match a calculation with all the electrons."}, "notes": ["A Bader charge is not an oxidation state: in a salt it's usually smaller, and in an alloy it also counts how the atoms share the space.", "Our own script averages the atoms' charges, and gives any maximum of the density on a bond between two like atoms of a non-metal or metalloid to those atoms.", "Electrons between the atoms, as in an electride, count as an atom's unless the density has a maximum there.", "The values leave out spin–orbit coupling."], "structure": {"cell": {"a": 7.705, "c": 14.638}, "sites": [["Ca", "4c", 0, 0, 0], ["Ca", "16l", 0.1749, 0.6749, 0.1307], ["Rh", "8h", 0.3797, 0.8797, 0], ["Sn", "4a", 0, 0, 0.25]], "relaxed_in": "r²SCAN", "starting_structure": "a guess, made by putting other elements into another crystal's structure, and relaxing or resizing it with learned potentials"}, "values": {"mean_charges_e": {"Ca": 1.28, "Rh": -1.96, "Sn": -2.48}, "mean_basin_volumes_Å3": {"Ca": 16.3, "Rh": 36.7, "Sn": 62.6}}, "ground_state": {"method": "r²SCAN", "program": "our DFT code", "energy_above_hull_meV_per_atom": 0, "magnetic_order": "none"}, "run_times": {"this_property": ["Our DFT code, r²SCAN single point with Bader charges (16 atoms, 200 k-points): 37 s on 4 vCPUs (AMD EPYC)."]}}